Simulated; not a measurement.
{"reaction": "NbCl5 + Si2H6 → Nb(SiH3)Cl4 + SiH3Cl", "what": "Silylation in the gas: Cl on Nb changes places with SiH3 on the Si of Si2H6.", "about": "One reaction of two uncharged molecules in the gas. The first is a precursor for atomic layer or chemical vapour deposition, a fragment of one or the product of its earlier exchanges, and the other a co-reactant, etchant, by-product or radical that it may meet. Such reactions run where doses overlap, and are only analogues of those on a surface. The reaction was listed by rule, so the same pair may react faster in another way, and its molecules may never have been made. Each is taken as a monomer, though some, such as BH3 and many of Al's, dimerise. Formulas show which atoms are joined, and no multiple bonds.", "method": {"program": "PySCF 2.15.1, in Gaussian basis sets with density fitting. Elements beyond Kr have scalar-relativistic core potentials, and lighter ones no relativity.", "search": "The learned potential OrbMol-v2 searched each molecule's shapes, conformers and spins. It sought the path from random guesses with the bonds half made, and by drawing the free molecules together, and followed each saddle down on both sides. Isomers of one complex are taken to interconvert freely.", "structures": "The lowest few forms of each molecule and the lowest path's saddles were relaxed in ωB97X-D3(BJ), in def2-TZVP with def2-SVP on C and H. So were that path's intermediates, and the reactants' complex and the deepest one where the potential binds them by over 34 kJ/mol, in one whole spin. That functional also gave the harmonic vibrations (by finite differences), the dipoles, the Mayer bond orders and the Hirshfeld charges, whose free atoms are spherical, spin-restricted Hartree–Fock ones.", "energies": "Single points on those structures in def2-TZVPD, with no counterpoise correction. ωB97M-V is the main method, and each molecule has the spin that is lowest in it. Open shells are unrestricted, and so is a singlet saddle, pair's complex or molecule with a partly filled d shell, where ωB97X-D3(BJ) finds that lower. Those states were tested for stability only in that functional, from which the others start. The d⁰ molecules of Cr, Ru and Os were tested too, unless a doubt says otherwise, but are taken as open shells only where all four functionals prefer that by 8 kJ/mol or more, since exact exchange favours it. Other singlet molecules are restricted and untested. r²SCAN has no exact exchange, and usually puts barriers too low. Spin–orbit coupling is left out, but for the levels of free O, OH and halogen atoms, which are from separate first-order PBE0 runs in our DFT code.", "CCSD(T)": "On restricted Hartree–Fock orbitals with a frozen core, in def2-TZVPP, plus MP2's change on going to def2-QZVPP. It isn't extrapolated to a complete basis. Transition metals' outer s and p shells, and the d shells of Ga to Br and In to I, are correlated in these valence bases with no counterpoise correction, which overbinds their saddles and complexes (by up to 26 kJ/mol, or 39%, in a few tests in MP2).", "thermal_terms": "Ideal gases at 1 bar, of rigid rotors with unscaled harmonic vibrations, each in one conformer. The entropy of modes under about 100 cm⁻¹ is damped by Grimme's formula. All the methods share these terms."}, "known_errors": ["Against measurements on small molecules, ωB97M-V missed three of our five marks. Its reaction enthalpies are off by 7 kJ/mol on average (8%) in 27 cases with no transition metal, which passed, and by 20 (24%) in 14 with one, which missed. Its 16 rates of abstraction are off threefold on average, which passed. Its 12 other rates are off twentyfold, and their changes between like cases by 106%, which missed. The worst are its only two of transition metals: Ti(NMe2)4 with NH3 is ten million times too slow, for no known reason, and Fe(CO)4 with H2, which changes spin, 20,000 times too fast. Its 20 activation energies are off by 7 kJ/mol (42%), which missed. In that order CCSD(T), which lacks that Ti case, is off by 6%, 16%, elevenfold, eightfold and 21%. Four more cases have no calculated rate. Nearly all the rates are of silanes and germanes, and none is of Mo, W, Ru, Rh or Ir, nor of an exchange between centres, a silylation, an addition to an oxo or a transfer of O.", "In 47 random cases with a rate, most of them small, a separate search from other random starts gave one over ten times higher in 1 (2%), by 300,000 times, and over ten times lower in 2.", "DFT refines only the potential's lowest saddle for a stage, unless that fails. "], "molecules": {"NbCl5": {"spin": "singlet", "reacting_bonds": ["Nb–Cl 2.30 Å, order 1.13"], "charges_e": ["Nb +0.74"], "dipole_D": 0.02, "symmetry_number": 6}, "Si2H6": {"spin": "singlet", "reacting_bonds": ["Si–Si 2.33 Å, order 0.95"], "charges_e": ["Si +0.20"], "dipole_D": 0.0, "symmetry_number": 6}, "Nb(SiH3)Cl4": {"spin": "singlet", "reacting_bonds": ["Nb–Si 2.59 Å, order 0.95"], "charges_e": ["Nb +0.63"], "dipole_D": 0.5, "symmetry_number": 1}, "SiH3Cl": {"spin": "singlet", "reacting_bonds": ["Si–Cl 2.05 Å, order 1.13"], "charges_e": ["Si +0.34"], "dipole_D": 1.34, "symmetry_number": 3}}, "reaction_enthalpy_at_298_K_kJ_mol": {"ωB97M-V": -8.6, "PW6B95-D3(BJ)": 4.0, "PBE0-D3(BJ)": 8.0, "r²SCAN-D4": 21.1, "CCSD(T)": 1.6, "range": "29.7 kJ/mol, 343% of their mean size", "signs": "differ"}, "of_which_zero_point_kJ_mol": 3.0, "reaction_entropy_at_298_K_J_mol_K": 17.3, "ωB97M-V_reaction_free_energy_at_1_bar_kJ_mol": {"100 °C": -14.9, "200 °C": -16.3, "300 °C": -17.5, "400 °C": -18.7}, "paths": [{"whole_spin": "singlet", "tries": 192, "path": "The lowest found, which DFT didn't confirm whole, so it has no rate. A lower one may exist.", "stages": [{"no_saddle_in_DFT": "The potential has one between the reactants' complex and the products' complex. DFT converged one from it, but its descents didn't reach those minima.", "electronic_energy_of_the_potentials_saddle_over_the_free_reactants_kJ_mol": {"ωB97M-V": 116.8, "PW6B95-D3(BJ)": 98.5, "PBE0-D3(BJ)": 102.7, "r²SCAN-D4": 109.6, "range": "18.3 kJ/mol, 17% of their mean size", "signs": "agree"}}]}], "run_times": ["search over shapes, conformers and spins, with the learned potential OrbMol-v2, 4 runs (5 to 9 atoms): 12 to 23 s each on 4 vCPUs (AMD EPYC, Intel Xeon).", "ωB97X-D3(BJ) relaxations and vibrations, and single points in four functionals, in PySCF, 2 runs (6 to 9 atoms): 462 to 677 s each on 8 vCPUs (AMD EPYC, Intel Xeon).", "ωB97X-D3(BJ) relaxations and vibrations, and single points in four functionals, in PySCF, 2 runs (5 to 8 atoms): 37 to 60 s each on 4 vCPUs (AMD EPYC).", "search for a reaction's path, with the learned potential OrbMol-v2, 2 runs (14 atoms): 353 to 411 s each on 16 vCPUs (AMD EPYC, Intel Xeon).", "ωB97X-D3(BJ) saddle search and vibrations, and single points in four functionals, in PySCF (14 atoms): 10,044 s on 16 vCPUs (AMD EPYC).", "CCSD(T) in a triple-zeta basis, and MP2 in that and a quadruple-zeta one, in PySCF, 2 runs (6 to 9 atoms): 583 to 1,107 s each on 16 vCPUs (AMD EPYC).", "CCSD(T) in a triple-zeta basis, and MP2 in that and a quadruple-zeta one, in PySCF, 2 runs (5 to 8 atoms): 24 to 59 s each on 4 vCPUs (AMD EPYC)."]}